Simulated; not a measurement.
{"formula": "CaSbO2At", "space_group": "Cmcm", "property": "band gap", "method": {"name": "HSE06, without phonons or spin–orbit coupling, but for the values that name the coupling", "program": "dft", "known_error": "We have no test against measurement on compounds of Po or At, and in our tests on 56 of Tl, Pb or Bi, HSE06 without spin–orbit coupling missed the measured gap by 0.5 eV on average, and was usually too wide."}, "notes": ["HSE06's band edges were sought on its k-mesh, at points where the ground state's bands lie at or near their edges, and where its own levels pointed to a narrower gap. So a place that symmetry doesn't fix is usually taken from those bands, and is only rough.", "The change that spin–orbit coupling makes to the gap is from HSE06 made self-consistent with it.", "In our tests on 16 gaps under 4 eV, HSE06 with the coupling was 0.2 eV narrower than measured on average, and it can be 1 eV narrower in an ionic crystal.", "Coordinates of k are in the reciprocal axes of the conventional cell.", "The remaining notes are on the crystal's structure and ground state.", "Nearly all the compounds of At from which the hull is built are copies of like elements' compounds, so a missing competing phase is likelier than usual.", "Spin–orbit coupling, left out unless a result names it, is strong in At. In our r²SCAN tests it raised four astatides' formation energies by 0.2 eV per At atom, lowered KAtF₄'s by as much, and narrowed the astatides' gaps by up to 0.9 eV."], "structure": {"cell": {"a": 5.716, "b": 13.608, "c": 5.517}, "sites": [["Ca", "4c", 0, 0.0855, 0.25], ["Sb", "4c", 0, 0.4299, 0.25], ["O", "8e", 0.2724, 0, 0], ["At", "4c", 0, 0.7608, 0.25]], "relaxed_in": "r²SCAN", "starting_structure": "a guess, made by putting other elements into another crystal's structure, with its cell estimated from like compounds, by learned potentials and a fit to DFT's volumes"}, "values": {"band_gap_eV": 3.05, "gap_type": "indirect", "valence_top_at": "zone-boundary point k = (0.5, 0.5, 0.5)", "conduction_bottom_at": "near k = (0.2, 0, 0)", "least_direct_gap_eV": 3.6, "least_direct_gap_at": "near k = (0.2, 0, 0)", "band_gap_with_spin_orbit_eV": 2.62, "least_direct_gap_with_spin_orbit_eV": 2.82}, "ground_state": {"method": "r²SCAN", "program": "dft", "energy_above_hull_meV_per_atom": 0, "band_gap_eV": 2.68, "band_gap_with_spin_orbit_eV": 2.29, "magnetic_order": "none"}, "run_times": {"this_property": ["HSE06 single point with band energies, 2 runs (10 atoms): 14 s (48 k-points, bands at 4 k-points) and 51 s (3×3×3 k-mesh, bands at 3 k-points) on 16 vCPUs (Intel Xeon).", "HSE06+SOC single point with band energies (10 atoms, 3×3×3 k-mesh, bands at 3 k-points): 2.0 min on 16 vCPUs (AMD EPYC).", "Together these used 49 vCPU-minutes."]}}